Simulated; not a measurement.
{"formula": "KScP2S6", "space_group": "Fdd2", "property": "Bader charges", "method": {"name": "r²SCAN+rVV10, with Bader's analysis of the density", "program": "our DFT code", "known_error": "In our tests on over 100 crystals, our DFT code's and VASP's mean charges of an element differed by 0.01 e in the median, and by about 0.3 e at most, in perchlorates, where our DFT code's match a calculation with all the electrons."}, "notes": ["A Bader charge is not an oxidation state: in a salt it's usually smaller, and in an alloy it also counts how the atoms share the space.", "Our own script averages the atoms' charges, and gives any maximum of the density on a bond between two like atoms of a non-metal or metalloid to those atoms.", "The remaining notes are on the crystal's structure and ground state.", "The gap in r²SCAN+rVV10 is typically 20 to 30% too narrow, by our tests."], "structure": {"cell": {"a": 8.924, "b": 11.044, "c": 22.148}, "sites": [["K", "8a", 0, 0, 0], ["Sc", "8a", 0, 0, 0.3417], ["P", "16b", 0.1023, 0.439, 0.6791], ["S", "16b", 0.0097, 0.2337, 0.3601], ["S", "16b", 0.0303, 0.2668, 0.6665], ["S", "16b", 0.0482, 0.2183, 0.5104]], "relaxed_in": "r²SCAN+rVV10", "starting_structure": "a guess, made by putting other elements into another crystal's structure, and relaxing or resizing it with learned potentials"}, "values": {"mean_charges_e": {"K": 0.83, "Sc": 1.87, "P": 1.32, "S": -0.89}, "mean_basin_volumes_Å3": {"K": 21.3, "Sc": 10.2, "P": 11.2, "S": 33.9}}, "ground_state": {"method": "r²SCAN+rVV10", "program": "our DFT code", "energy_above_hull_meV_per_atom": 0, "magnetic_order": "none"}, "notes_on_the_results": {"notes": ["The basins leave out 6% of the cell, where the density is under 0.001 electrons per bohr³."]}, "run_times": {"this_property": ["Our DFT code, r²SCAN+rVV10 single point with Bader charges (20 atoms, 96 k-points): 29 s on 16 vCPUs (Intel Xeon)."]}}